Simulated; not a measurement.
{"film": "amorphous In–Mg–Zn oxide (In:Mg:Zn = 3:1:2)", "defect": "an oxygen vacancy", "series": "Oxygen vacancies in amorphous In–Mg–Zn oxide (In:Mg:Zn = 3:1:2), from site to site", "method": "Plane-wave PAW DFT in our DFT code, at the one k-point (¼, ¼, ¼) and at the film's own fixed lattice. r²SCAN found the structures, with the middle of a smooth cutoff at 330 eV in the searches and then at 540 eV. HSE06, DD-PBE0 and HISS are single points at those structures, at 510 eV. DD-PBE0 has 1/ε∞ = 0.265 of exact exchange, by the film's calculated ε∞, and HISS is a double range-separated hybrid. An even number of electrons was relaxed without spin, and then tested for a lower magnetic state in r²SCAN, but in the hybrids only at saddles with a narrow gap. \"HSE06, relaxed\" is no single point, but has each structure converged again in HSE06. At each charge DFT relaxed starting structures about the site, and for a full shell that stayed there a learned potential proposed more. The lowest form at the site was taken, which needn't be the lowest in the cell. Where hops were searched, it then settled, step by step, into any lower minimum that it reaches with its electrons kept, either over less than 0.2 eV or, if that minimum is no hop away, by a way no higher than its lowest hop. Values are for the settled form unless they say otherwise. A vacancy lies at that O site of the perfect film which is left over when all O are matched to those by the least movement, so it can move while trapped electrons stay on some of the same metals. An ionised one often settles at another site, and its main level then includes that move. Annealing, which wasn't done, would let an ionised one find lower sites and the glass close up further about it, and so raise its levels. Where no other start held two electrons, some moved metals or an O by 1 to 3 Å to make room for them, and how fast such a form arises is unknown. A hop moves an O or H by over 1.5 Å to another site, or changes what an H is bonded to. It keeps any trapped electrons at every minimum and saddle on its way, and in r²SCAN has a barrier back of at least 0.15 eV. Its barrier is r²SCAN's highest saddle over the start, with no zero-point energy or correction for images. Where it has several, those within 0.1 eV of that one were tested too, and some lower ones, as where its prefactor is large. Its rate adds the waiting time over any of them that lengthens the wait by a quarter or more in some method. An untested one may still be the slowest. A rate is along that one way, and counts no time in any minimum but the start. A hop's end may fall further. A single hop may be undone, so these aren't the activation energies of diffusion. Climbing-image nudged elastic bands (NEBs) ran towards the likeliest neighbouring minima. A saddle was sought at each hump, and any that converged was relaxed down both sides, until saddles, or NEBs with no hump, joined the two ends, or a few rounds had run. The lowest hops found are given, with each sort of end in turn. Rates are from harmonic transition-state theory with quantum modes and no thermal expansion, times Skodje and Truhlar's tunnelling factor for a parabolic barrier. A prefactor is one saddle's rate divided by exp(−barrier/kT), so it includes the zero-point energy, which the barrier leaves out. Every method's rate has r²SCAN's prefactor, in which any other mode within 15 cm⁻¹ of zero counts as 15. The modes are the whole cell's, at the lower cutoff. Structures and charges are r²SCAN's. A metal counts as bonded to O and to H within 2.65 and 2.45 Å for In, 2.65 and 2.45 Å for Mg and 2.5 and 2.25 Å for Zn. A bond to O is broken or made if it passes that by 0.15 Å on both sides. Coordinates are in Å from the O, the vacant site, the H or the middle of two H.", "film's_making": "The film is modelled by 6 cubic and periodic cells of 162 atoms, with no surface and no hydrogen of their own. They're fully oxidised (In at +3, Mg at +2, Zn at +2), so no cation dopes them, and they have no carriers. A learned potential cooled each from a melt, at 30 K/ps from 1,900 to 700 K, at no pressure. Its cations began mixed at random, and cells so small can't show whether they would separate. 1 more of this film's cells was dropped for beginning to crystallise. r²SCAN relaxed the cells to zero pressure, though a cube keeps a shear stress, mostly of 1 to 2 GPa, and aged them: it put a vacancy (neutral, and +2) or a proton at each O, or a hydride beside each metal atom, relaxed, undid that and relaxed again, and kept forms that were over 0.04 eV lower with no O–O or metal–metal bond. A wider search can still find lower ones. A sputtered or ALD film isn't made so, and its structure may differ.", "known_errors": "A random sample of defects was repeated, across some tens of amorphous oxides of In or Sn with various other cations. At the same structures, 55 r²SCAN barriers differed in VASP by 0.04 eV (root mean square; 5% of their mean). Against the RPA at the same structures, 227 barriers differed by 14% of their mean in r²SCAN, 8% in HSE06, 7% in DD-PBE0 and 18% in HISS (root mean squares). On average r²SCAN's were 7% lower, and HISS's 7% higher. The following tests are of the same methods in amorphous In–Ga–Zn oxides, and not in this film. At 34 sites r²SCAN's search was repeated with twice the effort and another seed. Of their 50 lowest barriers, 37 stayed within 0.05 eV. The rest moved by a median of 24%, and three several-fold, mostly as the defect began in another form. At the full cutoff and with opposite finite differences, 12 hops' r²SCAN prefactors moved by 0.08 of a decade (root mean square; 20%), but the harmonic approximation itself wasn't tested. Converged again in cells eight times as large, in r²SCAN at the lower cutoff, 61 barriers moved by 0.10 eV (root mean square; 12% of their mean), and most where the defect rearranges the film widely. Nine more had saddles whose filled level lay over r²SCAN's conduction edge or within 0.3 eV of it, and at least four of those ionised. Even with their electrons kept at the defect, the nine fell by 25% on average (17% in HSE06 at those structures), and two by over 75%. ", "lab_check": "Nothing that this method gives for defects in this film has been checked against measurements. Against six measured amorphous oxides with Sn or Mg, HSE06's gaps were on average 31% too narrow, and HISS's and DD-PBE0's 12 and 15% off (root mean squares). What follows is of the same method in oxides of In, Ga and Zn alone. We found no measured barrier or rate that is known to be this defect's, so these values are unchecked. Models of films' anneals and transistors' drift that were built on like calculations have missed their tests against measurements.", "cell": {"atoms": "In36 Mg12 Zn24 O90", "side_Å": 12.73, "film's_density_g/cm³": 5.93}, "site": "cell 3, site 73 (In3Zn), an O that was chosen at random, apart from its cell's others", "charges": [{"charge": "+2", "start": {"vacant_O_site_in_the_perfect_film": {"its_metals_(and_how_many_O_each_has)": "Zn at 1.93 Å (4 O), In at 2.18 Å (6 O), In at 2.29 Å (6 O), In at 2.30 Å (6 O)", "Bader_charge_e": -1.29, "electron's_potential_energy_over_the_mean_at_O_eV": -0.39}}, "search": "13 relaxations at neighbouring places, 34 NEBs and 34 saddles", "hops": [{"hop": "the vacancy moves", "saddles_on_the_way": 2, "film's_change": {"furthest_move": "O by 2.52 Å", "move_over_0.5_Å": "4 O and 1 Zn", "bonds_broken": "1 In–O, 2 Mg–O and 1 Zn–O", "bonds_made": "2 In–O and 2 Zn–O"}, "saddle": {"its_unstable_mode_moves_most": "O", "moving_O's_metals": "Zn at 1.83 Å (3 O), Zn at 2.04 Å (5 O), Zn at 2.19 Å (4 O), Zn at 2.27 Å (4 O)", "atoms_within_3.5_Å_of_the_moving_O_xyz": "O 0.00 0.00 0.00; Zn 1.38 -1.15 0.38; Zn -0.01 1.22 -1.63; Zn 0.48 1.81 1.13; Zn -1.92 -0.78 -0.91; O -2.10 1.11 -1.27; O 0.22 2.83 -0.63; In -1.65 -0.78 2.40; O 0.15 0.02 3.10; O 1.90 0.95 -2.28; O -2.93 -0.80 0.72; O 2.90 -1.16 -0.89; O 1.59 -2.40 1.70; Zn -3.18 1.15 0.47", "imaginary_wavenumber_cm⁻¹": 42}, "end": {"metals_about_the_emptied_site": "InZn3"}, "end_over_the_start_eV": {"r²SCAN": -0.81, "HSE06": -0.77, "DD-PBE0": -0.76, "HISS": -0.7, "HSE06, relaxed": -0.77}, "barrier_eV": {"r²SCAN": 0.25, "HSE06": 0.36, "DD-PBE0": 0.38, "HISS": 0.54}, "barrier's_range_across_methods": {"eV": 0.29, "percent_of_their_mean": 77}, "repeats": [{"method": "Exact exchange with RPA correlation in our DFT code, on r²SCAN's orbitals, with a screening cutoff of 200 eV and at the same k-point and structures. The program warns of so coarse a mesh, but in one InGaZnO₄ cell a 2×2×2 one moved a level and two barriers by under 0.01 eV (about 1% of a barrier).", "barrier_eV": 0.27}], "zero-point_change_eV": -0.08, "other_saddles_that_slow_it": [{"over_r²SCAN's_highest_eV": {"r²SCAN": -0.11, "HSE06": -0.2, "DD-PBE0": -0.22, "HISS": -0.39}, "imaginary_wavenumber_cm⁻¹": 77, "zero-point_change_eV": 0.0, "prefactor_THz": {"100 °C": 2.0, "250 °C": 2.2, "400 °C": 2.2}}], "rates": {"100 °C": {"prefactor_THz": 84.0, "log10_of_the_rate_per_second": {"r²SCAN": 10.2, "HSE06": 9.0, "DD-PBE0": 8.8, "HISS": 6.7}, "range_in_decades": 3.6}, "250 °C": {"prefactor_THz": 63.0, "log10_of_the_rate_per_second": {"r²SCAN": 10.9, "HSE06": 10.2, "DD-PBE0": 10.1, "HISS": 8.6}, "range_in_decades": 2.3}, "400 °C": {"prefactor_THz": 55.0, "log10_of_the_rate_per_second": {"r²SCAN": 11.2, "HSE06": 10.8, "DD-PBE0": 10.7, "HISS": 9.7}, "range_in_decades": 1.5}}, "notes": ["At the saddle, a run in relaxed HSE06 failed.", "Its rates count the other saddle given too, while the barrier and the prefactor beside them are those of r²SCAN's highest alone. A height over it is from single points at both saddles, as the search left them, with spin tested only at a narrow gap."]}, {"hop": "the vacancy moves", "saddles_on_the_way": 2, "at_the_highest": "a rearrangement on the way", "film's_change": {"furthest_move": "O by 2.83 Å", "move_over_0.5_Å": "4 O and 2 Zn", "bonds_broken": "2 In–O, 3 Mg–O and 1 Zn–O", "bonds_made": "4 In–O and 1 Zn–O"}, "saddle": {"its_unstable_mode_moves_most": "O", "moving_O's_metals": "Zn at 1.85 Å (3 O), In at 2.17 Å (6 O), In at 2.60 Å (6 O)", "atoms_within_3.5_Å_of_the_moving_O_xyz": "O 0.00 0.00 0.00; Zn 0.33 1.35 1.22; In -1.97 0.63 -0.66; In 1.26 1.02 -2.03; In 1.98 -1.98 -0.54; O -0.77 1.25 -2.47; In -1.45 -2.42 0.71; O 1.57 -1.07 -2.34; O -2.55 -1.50 -0.98; O 0.42 -3.10 0.26; O -0.35 1.20 2.98; O -1.89 2.87 -0.51; Mg -0.74 -0.69 3.35", "imaginary_wavenumber_cm⁻¹": 113}, "end": {"metals_about_the_emptied_site": "In2MgZn"}, "end_over_the_start_eV": {"r²SCAN": 0.17, "HSE06": 0.25, "DD-PBE0": 0.26, "HISS": 0.32, "HSE06, relaxed": 0.23}, "barrier_eV": {"r²SCAN": 0.45, "HSE06": 0.53, "DD-PBE0": 0.53, "HISS": 0.6, "HSE06, relaxed": 0.52}, "barrier's_range_across_methods": {"eV": 0.15, "percent_of_their_mean": 28}, "zero-point_change_eV": -0.01, "rates": {"100 °C": {"prefactor_THz": 7.7, "log10_of_the_rate_per_second": {"r²SCAN": 6.8, "HSE06": 5.8, "DD-PBE0": 5.7, "HISS": 4.8, "HSE06, relaxed": 5.9}, "range_in_decades": 2.0}, "250 °C": {"prefactor_THz": 7.7, "log10_of_the_rate_per_second": {"r²SCAN": 8.5, "HSE06": 7.8, "DD-PBE0": 7.8, "HISS": 7.1, "HSE06, relaxed": 7.9}, "range_in_decades": 1.4}, "400 °C": {"prefactor_THz": 7.7, "log10_of_the_rate_per_second": {"r²SCAN": 9.5, "HSE06": 8.9, "DD-PBE0": 8.9, "HISS": 8.4, "HSE06, relaxed": 9.0}, "range_in_decades": 1.1}}}, {"hop": "the vacancy moves", "saddles_on_the_way": 2, "film's_change": {"furthest_move": "O by 3.37 Å", "move_over_0.5_Å": "5 O and 2 Zn", "bonds_broken": "1 In–O, 2 Mg–O and 3 Zn–O", "bonds_made": "3 In–O and 1 Zn–O"}, "saddle": {"its_unstable_mode_moves_most": "O", "moving_O's_metals": "Zn at 1.81 Å (3 O), Zn at 1.90 Å (4 O), In at 2.18 Å (5 O)", "atoms_within_3.5_Å_of_the_moving_O_xyz": "O 0.00 0.00 0.00; Zn -0.81 -1.44 0.74; Zn 1.65 0.79 0.50; In -1.16 1.44 -1.16; O 0.18 0.66 -2.50; In 0.25 -1.42 -2.58; O -2.92 0.20 -0.88; O -1.26 -1.28 2.55; O 1.52 2.45 1.37; Zn -1.92 0.49 2.65; O 3.26 0.43 -0.52; O 2.56 0.06 2.15", "imaginary_wavenumber_cm⁻¹": 103}, "end": {"metals_about_the_emptied_site": "InZn3"}, "end_over_the_start_eV": {"r²SCAN": -1.85, "HSE06": -1.82, "DD-PBE0": -1.83, "HISS": -1.92, "HSE06, relaxed": -1.83}, "barrier_eV": {"r²SCAN": 0.51, "HSE06": 0.45, "DD-PBE0": 0.44, "HISS": 0.32, "HSE06, relaxed": 0.45}, "barrier's_range_across_methods": {"eV": 0.19, "percent_of_their_mean": 44}, "zero-point_change_eV": 0.05, "rates": {"100 °C": {"prefactor_THz": 0.62, "log10_of_the_rate_per_second": {"r²SCAN": 5.0, "HSE06": 5.7, "DD-PBE0": 5.9, "HISS": 7.5, "HSE06, relaxed": 5.7}, "range_in_decades": 2.5}, "250 °C": {"prefactor_THz": 0.84, "log10_of_the_rate_per_second": {"r²SCAN": 7.1, "HSE06": 7.6, "DD-PBE0": 7.7, "HISS": 8.9, "HSE06, relaxed": 7.6}, "range_in_decades": 1.8}, "400 °C": {"prefactor_THz": 0.96, "log10_of_the_rate_per_second": {"r²SCAN": 8.2, "HSE06": 8.6, "DD-PBE0": 8.7, "HISS": 9.6, "HSE06, relaxed": 8.6}, "range_in_decades": 1.4}}}]}, {"charge": "0", "start": {"vacant_O_site_in_the_perfect_film": {"its_metals_(and_how_many_O_each_has)": "Zn at 1.93 Å (4 O), In at 2.18 Å (6 O), In at 2.29 Å (6 O), In at 2.30 Å (6 O)", "Bader_charge_e": -1.29, "electron's_potential_energy_over_the_mean_at_O_eV": -0.39}, "trapped_electrons": {"of_the_highest_filled_level": "Zn with 3 O has 19% (and gains 0.48 e), In with 5 O has 12% (and gains 0.44 e)", "closest_of_those_metals": "Zn–In at 2.95 Å, against 3.28 in the perfect film"}}, "search": "14 relaxations at neighbouring places, 14 NEBs and 14 saddles", "ionising": "It can give electrons to the conduction band. In r²SCAN the lowest such way found has its top 0.48 eV over the start. That is only an upper bound, and has no rate, since the band lies well over its true edge at this k-point. That way is lower than any hop that was found at this charge, so in r²SCAN it would probably ionise first.", "hops": [{"hop": "the vacancy moves", "saddles_on_the_way": 1, "film's_change": {"furthest_move": "O by 3.10 Å", "move_over_0.5_Å": "1 O and 1 Zn", "bonds_broken": "3 In–O", "bonds_made": "1 In–O and 1 Zn–O"}, "saddle": {"its_unstable_mode_moves_most": "O", "moving_O's_metals": "Zn at 1.88 Å (3 O), In at 2.03 Å (5 O), In at 2.31 Å (5 O)", "atoms_within_3.5_Å_of_the_moving_O_xyz": "O 0.00 0.00 0.00; Zn 0.04 0.78 1.71; In 0.80 0.83 -1.67; In 0.98 -2.09 -0.12; O 0.39 -1.52 -2.08; O -1.03 -2.41 0.43; O 0.02 2.58 1.40; O 0.27 -0.47 3.04; Zn -1.01 -1.79 2.35; O 0.73 2.90 -1.24; In -1.57 -2.28 -1.75; In 3.36 0.30 0.07; Zn -1.00 3.21 -0.28; O 1.77 -2.47 1.69", "imaginary_wavenumber_cm⁻¹": 78}, "end": {"trapped_electrons": {"of_the_highest_filled_level": "In with 3 O has 21% (and gains 0.72 e), In with 5 O has 8% (and gains 0.30 e)", "closest_of_those_metals": "In–In at 2.98 Å, against 3.50 in the perfect film"}, "metals_about_the_emptied_site": "In3Zn"}, "end_over_the_start_eV": {"r²SCAN": -0.13, "HSE06": -0.11, "DD-PBE0": -0.1, "HISS": -0.03, "HSE06, relaxed": -0.16}, "barrier_eV": {"r²SCAN": 1.8, "HSE06": 1.72, "DD-PBE0": 1.72, "HISS": 1.74, "HSE06, relaxed": 1.7}, "barrier's_range_across_methods": {"eV": 0.11, "percent_of_their_mean": 6}, "repeats": [{"method": "Exact exchange with RPA correlation in our DFT code, on r²SCAN's orbitals, with a screening cutoff of 200 eV and at the same k-point and structures. The program warns of so coarse a mesh, but in one InGaZnO₄ cell a 2×2×2 one moved a level and two barriers by under 0.01 eV (about 1% of a barrier).", "barrier_eV": 1.69}], "zero-point_change_eV": 0.04, "rates": {"100 °C": {"prefactor_THz": 1.8, "log10_of_the_rate_per_second": {"r²SCAN": -12.1, "HSE06": -10.9, "DD-PBE0": -11.0, "HISS": -11.2, "HSE06, relaxed": -10.7}, "range_in_decades": 1.4}, "250 °C": {"prefactor_THz": 2.2, "log10_of_the_rate_per_second": {"r²SCAN": -5.0, "HSE06": -4.2, "DD-PBE0": -4.2, "HISS": -4.4, "HSE06, relaxed": -4.0}, "range_in_decades": 1.0}, "400 °C": {"prefactor_THz": 2.4, "log10_of_the_rate_per_second": {"r²SCAN": -1.1, "HSE06": -0.5, "DD-PBE0": -0.5, "HISS": -0.6, "HSE06, relaxed": -0.3}, "range_in_decades": 0.8}}}], "notes": ["The search went on past any minimum in which its electrons stayed on the same two metals, or in the same lone pair of a Sn, Sb or Ge, and counted that as its own site."]}], "note_on_the_runs": "A run of rough relaxations has up to four, with the time of all and the steps of the longest.", "run_times": ["rough r²SCAN relaxations of a search, in our DFT code, 8 runs (161 atoms): 154 to 1,251 s each on 4 vCPUs (AMD EPYC, Intel Xeon).", "rough r²SCAN bands, with their saddles and descents, in our DFT code, 48 runs (161 atoms): 158 to 4,621 s each on 4 vCPUs (AMD EPYC, Intel Xeon).", "r²SCAN saddle search and single point, in our DFT code, 5 runs (161 atoms): 256 to 533 s each on 8 vCPUs (Intel Xeon).", "single points in HSE06, DD-PBE0, HISS, with the search for lower states, in our DFT code, 7 runs (161 atoms): 617 to 1,221 s each on 16 vCPUs (AMD EPYC, Intel Xeon).", "r²SCAN relaxation and single point, in our DFT code, 4 runs (161 atoms): 316 to 528 s each on 8 vCPUs (Intel Xeon).", "HSE06 relaxation and single point, in our DFT code, 4 runs (161 atoms): 367 to 1,030 s each on 16 vCPUs (AMD EPYC, Intel Xeon).", "the whole cell's rough r²SCAN force constants, by finite differences, in our DFT code, 7 runs (161 atoms): 175 to 219 s each on one H100.", "HSE06 saddle search and single point, in our DFT code, 3 runs (161 atoms): 627 to 3,836 s each on 16 vCPUs (AMD EPYC, Intel Xeon).", "single point with r²SCAN, then the RPA, in our DFT code, 4 runs (161 atoms): 87 to 97 s each on one H100.", "single points in HSE06, DD-PBE0, HISS, with the search for lower states, in our DFT code (161 atoms): 2,391 s on 32 vCPUs (Intel Xeon).", "single points in r²SCAN, HSE06, DD-PBE0, HISS, with the search for lower states, in our DFT code, 2 runs (161 atoms): 43 to 44 s each on one H100."]}